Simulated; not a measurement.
{"property": "how strain changes a point defect's energies", "host": "α-Al2O3", "formula": "Al2O3", "defect": "Zr on a site of Al", "symbol": "Zr_Al", "method": "Plane-wave PAW DFT, in a supercell of 190 sites with one k-point away from Γ, Gaussian smearing of 0.01 eV and no symmetry, at 0 K and without vibrations, dispersion or spin–orbit coupling. Each charge starts from its own lowest site, structure and spin, which a search of many sites, rebonded shapes and random moves had found in r²SCAN and HSE06, without strain and with an older build. HSE06 relaxed the atoms to 0.005 eV/Å without strain, and to 0.01 at each strain of the series. DD-r²SCAN and r²SCAN each moved the atoms again, without strain. Each method has its own lattice and elastic constants, and its cutoff's middle is 510 eV in HSE06, 570 eV in DD-r²SCAN and 570 eV in r²SCAN. DD-r²SCAN is a dielectric-dependent global hybrid on r²SCAN, whose 32.2% of exact exchange is the inverse of r²SCAN's optical permittivity. G₀W₀ gives only the slope of the host's gap, on r²SCAN's orbitals and lattice and among 4×4×4 k-points. Each relaxed cell was searched for lower electronic states, with an open shell's net spin held. A strained one starts from the unstrained structure and magnetic order, so another form may come lower under strain. Dipoles come from the stress less the perfect supercell's, averaged over the defect's own symmetry. Charged formation energies have Kumagai and Oba's correction, with r²SCAN's static permittivity and its slope in the strain. Their dipoles take the band edge's own slope, in place of the program's estimated offset.", "known_error": "Against measurements, and as a share of their mean size, HSE06 missed the volumes of 12 dopants in Si, Ge, GaAs and diamond by 20% on average, the pressure shifts of 16 levels in Si, Ge, GaAs and InP by 19%, and the traceless dipoles of 6 defects in Si and diamond by 26%, with every clear sign right. Most of those levels' shifts are largely the band's own. No other host was checked, and so no oxide or nitride.", "definitions": "Strain and stress are positive in tension. The conventional cell's a lies along x and its b in the plane of x and y, and tensors are listed as xx, yy, zz, yz, xz and xy. The elastic dipole is minus the formation energy's slope in the strain, with the atoms' chemical potentials fixed. The relaxation volume is that energy's slope in the pressure, where 1 Å³ is 6.24 meV/GPa. It's the crystal's change of volume at a fixed number of sites. An atom's listed neighbours are only its nearest, and may leave out bonds that are over about a tenth longer. A charged defect's values depend on where its electrons go, and have the Fermi level tied to the valence band's top unless they name the conduction band. Where a strain splits either edge, dipoles and slopes take its mean, while the series takes the highest valence state and the lowest conduction one. Under biaxial strain the crystal is a film on the named plane with a free face, and under uniaxial stress a bar along the named direction with free sides, both by linear elasticity. Slopes are for the printed orientation under each equivalent plane or direction. The series takes at each sign the one that lowers the energy most, as if the defect could turn. Each charge is oriented and turned by itself, so the difference of two charges' printed slopes needn't be a level's. The values hold only for the printed form and its copies under the host's symmetry. Any form on an unlike site or along an unlike bond wasn't strained, though it can lie close in energy and have slopes of the other sign.", "notes": ["All the methods share a supercell and k-point that needn't have the host's symmetry. Where an unpaired electron has nearly equal orbitals to choose from, that can pick one or turn the dipole."], "host_crystal": {"space_group": "R-3c", "a_b_c_Å": {"HSE06": [4.753, 4.753, 12.98], "DD-r²SCAN": [4.719, 4.719, 12.89], "r²SCAN": [4.759, 4.759, 12.996]}, "volume_per_atom_Å3": {"HSE06": 8.46, "DD-r²SCAN": 8.29, "r²SCAN": 8.5}, "bulk_modulus_GPa": {"HSE06": 258, "DD-r²SCAN": 277, "r²SCAN": 255}, "elastic_constants_in_HSE06_GPa": {"C11": 500, "C12": 166, "C13": 121, "C14": 21, "C24": -21, "C33": 503, "C44": 150, "C56": 21, "C66": 167}, "band_gap_eV": {"HSE06": 8.17, "DD-r²SCAN": 10.51, "r²SCAN": 7.15}, "gap_under_pressure_meV_per_GPa": {"HSE06": 51.3, "DD-r²SCAN": 50.2, "r²SCAN": 49.6, "G₀W₀": 56.8}, "dipole_to_add_per_unit_charge_for_the_conduction_band_in_HSE06_eV": [17.6, 17.6, 5.3, 0.0, 0.0, 0.0]}, "states": [{"charge": 1, "net_spin_μB": 0, "structure_in_HSE06": {"point_group_within_0.1_Å": "3", "in_words": "One Zr has 3 O at 1.97 Å, 3 O at 2.13 Å and 1 Al at 2.85 Å, and lies 0.15 Å from a site of Al, which in the perfect crystal has 6 neighbours at a mean 1.91 Å.", "nearest_atoms_Å": ["Zr 0.00 0.00 0.00", "O -0.83 1.64 0.72", "O -1.00 -1.54 0.72", "O 1.83 -0.10 0.72", "O 0.79 -1.28 -1.52", "O -1.50 -0.04 -1.52", "O 0.71 1.32 -1.52", "Al 0.00 0.00 -2.85"]}, "Bader_charges_and_volumes_in_HSE06": "Zr +2.71 e and 9.3 Å³; the perfect host's Al +2.59 e and 3.1 Å³; the perfect host's O -1.72 e and 12.0 Å³", "elastic_dipole_eV": {"HSE06": [15.5, 15.5, 18.8, 0.0, 0.0, 0.0], "DD-r²SCAN": [17.0, 17.0, 19.6, 0.0, 0.0, 0.0], "r²SCAN": [15.9, 15.9, 18.6, 0.0, 0.0, 0.0]}, "relaxation_volume_Å3": {"HSE06": 10.4, "DD-r²SCAN": 10.4, "r²SCAN": 10.6}, "relaxation_volume_with_the_Fermi_level_at_the_conduction_band_Å3": {"HSE06": 18.6, "DD-r²SCAN": 18.4, "r²SCAN": 18.5}, "slopes_of_the_formation_energy": {"meV_per_%_of_biaxial_strain": {"(0 0 1)": {"HSE06": -220, "DD-r²SCAN": -246, "r²SCAN": -229}}, "meV_per_%_of_strain_under_uniaxial_stress": {"[1 0 0], [0 1 0], [1 1 0]": {"HSE06": -77, "DD-r²SCAN": -87, "r²SCAN": -81}}}}, {"charge": 0, "net_spin_μB": 1, "structure_in_HSE06": {"point_group_within_0.04_Å": "1", "in_words": "One Zr has 6 O at 1.99 to 2.19 Å and 3 Al at 2.82 to 2.87 Å, and lies 0.16 Å from a site of Al, which in the perfect crystal has 6 neighbours at a mean 1.91 Å. The largest moments, in μB, are 0.69 on Zr.", "nearest_atoms_Å": ["Zr 0.00 0.00 0.00", "O -0.80 1.66 0.75", "O -1.01 -1.65 0.74", "O 1.94 -0.17 0.74", "O -1.50 -0.09 -1.57", "O 0.83 -1.31 -1.52", "O 0.79 1.32 -1.56", "Al 0.05 -0.02 -2.82", "Al -2.38 -1.45 -0.64", "Al 0.05 2.79 -0.66"]}, "Bader_charges_and_volumes_in_HSE06": "Zr +2.18 e and 10.9 Å³", "elastic_dipole_eV": {"HSE06": [21.2, 21.3, 15.7, -1.3, -0.3, 0.8], "DD-r²SCAN": [23.0, 23.2, 16.6, -1.4, -0.2, 0.7], "r²SCAN": [21.5, 21.6, 15.3, -1.4, -0.2, 0.8]}, "relaxation_volume_Å3": {"HSE06": 12.0, "DD-r²SCAN": 12.0, "r²SCAN": 12.1}, "slopes_of_the_formation_energy": {"meV_per_%_of_biaxial_strain": {"(0 0 1)": {"HSE06": -349, "DD-r²SCAN": -382, "r²SCAN": -359}}, "meV_per_%_of_strain_under_uniaxial_stress": {"[1 0 0]": {"HSE06": -124, "DD-r²SCAN": -136, "r²SCAN": -128}, "[0 1 0]": {"HSE06": -112, "DD-r²SCAN": -126, "r²SCAN": -116}, "[1 1 0]": {"HSE06": -130, "DD-r²SCAN": -143, "r²SCAN": -135}}}}, {"charge": -1, "net_spin_μB": 2, "structure_in_HSE06": {"point_group_within_0.04_Å": "3", "in_words": "One Zr has 6 O at 2.12 to 2.23 Å and 4 Al at 2.82 to 2.84 Å, and lies 0.17 Å from a site of Al, which in the perfect crystal has 6 neighbours at a mean 1.91 Å. The host's other largest moves are O by 0.34 Å, O by 0.34 Å and O by 0.34 Å. The largest moments, in μB, are 1.31 on Zr.", "nearest_atoms_Å": ["Zr 0.00 0.00 0.00", "O -0.87 1.78 0.74", "O -1.11 -1.64 0.74", "O 1.98 -0.14 0.74", "O 0.81 -1.32 -1.61", "O -1.55 -0.04 -1.60", "O 0.74 1.36 -1.61", "Al 0.00 0.00 -2.82", "Al -0.01 2.77 -0.65", "Al -2.39 -1.39 -0.66", "Al 2.40 -1.38 -0.66"]}, "Bader_charges_and_volumes_in_HSE06": "Zr +1.63 e and 12.6 Å³", "elastic_dipole_eV": {"HSE06": [28.3, 28.3, 14.5, 0.0, 0.0, 0.0], "DD-r²SCAN": [30.5, 30.5, 15.3, 0.0, 0.0, 0.0], "r²SCAN": [28.6, 28.6, 13.6, 0.0, 0.0, 0.0]}, "relaxation_volume_Å3": {"HSE06": 14.5, "DD-r²SCAN": 14.5, "r²SCAN": 14.6}, "relaxation_volume_with_the_Fermi_level_at_the_conduction_band_Å3": {"HSE06": 6.3, "DD-r²SCAN": 6.5, "r²SCAN": 6.7}, "slopes_of_the_formation_energy": {"meV_per_%_of_biaxial_strain": {"(0 0 1)": {"HSE06": -495, "DD-r²SCAN": -537, "r²SCAN": -508}}, "meV_per_%_of_strain_under_uniaxial_stress": {"[1 0 0], [0 1 0], [1 1 0]": {"HSE06": -174, "DD-r²SCAN": -189, "r²SCAN": -179}}}}], "levels": [{"transition": "(+1/0)", "above_the_valence_band_eV": {"HSE06": 6.15, "DD-r²SCAN": 7.21, "r²SCAN": 5.41}, "growth_of_its_distance_from_the_valence_band_meV_per_GPa": {"HSE06": 10, "DD-r²SCAN": 10, "r²SCAN": 10}, "growth_of_its_distance_from_the_conduction_band_meV_per_GPa": {"HSE06": 41, "DD-r²SCAN": 40, "r²SCAN": 40}}, {"transition": "(0/-1)", "above_the_valence_band_eV": {"HSE06": 7.38, "DD-r²SCAN": 8.53, "r²SCAN": 6.55}, "growth_of_its_distance_from_the_valence_band_meV_per_GPa": {"HSE06": 16, "DD-r²SCAN": 16, "r²SCAN": 16}, "growth_of_its_distance_from_the_conduction_band_meV_per_GPa": {"HSE06": 35, "DD-r²SCAN": 35, "r²SCAN": 34}}], "agreement_of_the_methods": "Each of the defect's volumes and slopes has 3 methods. Of the 17 that aren't close to zero, they agree on every sign, and their range is a median 7% of the largest size. They agree on the order of the charges' volumes.", "series_in_HSE06": {"hydrostatic_pressure": {"volume_change_%": [-1.5, 0.0, 1.5], "pressure_GPa": [3.99, 0.0, -3.74], "band_gap_eV": [8.369, 8.17, 7.973], "charge_+1": {"change_in_formation_energy_meV": [253, 0, -246], "the_same_at_the_conduction_band_meV": [452, 0, -443], "mean_distance_from_Zr_to_its_6_nearest_O_Å": [2.048, 2.053, 2.059]}, "charge_0": {"change_in_formation_energy_meV": [293, 0, -285], "mean_distance_from_Zr_to_its_6_nearest_O_Å": [2.105, 2.113, 2.121]}, "charge_-1": {"change_in_formation_energy_meV": [354, 0, -346], "mean_distance_from_Zr_to_its_6_nearest_O_Å": [2.164, 2.173, 2.182]}, "(+1/0)_above_the_valence_band_eV": [6.191, 6.152, 6.113], "(0/-1)_above_the_valence_band_eV": [7.445, 7.384, 7.323]}, "biaxial_strain_on_(0 0 1)": {"strain_%": [-2.0, -1.0, 0.0, 1.0, 2.0], "stress_GPa": [-13.01, -6.29, 0.0, 5.88, 11.37], "volume_change_per_unit_strain": 1.52, "band_gap_eV": [8.594, 8.408, 8.17, 7.843, 7.519], "rise_of_the_valence_top_beyond_its_mean_slope_meV": [222, 88, 0, -2, -6], "charge_+1": {"change_in_formation_energy_meV": [683, 313, 0, -216, -425], "the_same_at_the_conduction_band_meV": [1107, 551, 0, -543, -1076], "mean_distance_from_Zr_to_its_6_nearest_O_Å": [2.035, 2.044, 2.053, 2.063, 2.072]}, "charge_0": {"change_in_formation_energy_meV": [707, 351, 0, -346, -687], "mean_distance_from_Zr_to_its_6_nearest_O_Å": [2.092, 2.102, 2.113, 2.124, 2.133]}, "charge_-1": {"change_in_formation_energy_meV": [775, 410, 0, -490, -968], "mean_distance_from_Zr_to_its_6_nearest_O_Å": [2.147, 2.16, 2.173, 2.185, 2.196]}, "(+1/0)_above_the_valence_band_eV": [6.176, 6.19, 6.152, 6.022, 5.89], "(0/-1)_above_the_valence_band_eV": [7.452, 7.443, 7.384, 7.24, 7.103]}, "uniaxial_stress_along_[1 0 0]_unless_another_is_named": {"strain_%": [-1.0, 0.0, 1.0], "stress_GPa": [-4.3, 0.0, 4.23], "volume_change_per_unit_strain": 0.53, "band_gap_eV": [8.242, 8.17, 8.053], "rise_of_the_valence_top_beyond_its_mean_slope_meV": [40, 0, 0], "charge_+1": {"change_in_formation_energy_meV": [116, 0, -78], "the_same_at_the_conduction_band_meV": [188, 0, -195], "mean_distance_from_Zr_to_its_6_nearest_O_Å": [2.05, 2.053, 2.057]}, "charge_0": {"direction": ["[0 1 0]", null, "[1 1 0]"], "change_in_formation_energy_meV": [111, 0, -131], "mean_distance_from_Zr_to_its_6_nearest_O_Å": [2.109, 2.113, 2.117]}, "charge_-1": {"change_in_formation_energy_meV": [130, 0, -177], "mean_distance_from_Zr_to_its_6_nearest_O_Å": [2.168, 2.173, 2.177]}, "(+1/0)_above_the_valence_band_eV": [6.147, 6.152, 6.099], "(0/-1)_above_the_valence_band_eV": [7.403, 7.384, 7.338]}}, "run_times": ["HSE06 relaxation and search for lower states of the perfect supercell, in the DFT code (190 atoms): 35 s on one H200.", "HSE06 relaxation and search for lower states, in the DFT code, 3 runs (190 atoms): 28 to 47 s each on one H100.", "HSE06 relaxations and searches for lower states under strain of the perfect supercell, in the DFT code (190 atoms): 43 s on one H100.", "HSE06 relaxations and searches for lower states under strain of the perfect supercell, in the DFT code, 4 runs (190 atoms): 38 to 74 s each on one H200.", "HSE06 relaxations and searches for lower states under strain, in the DFT code, 3 runs (190 atoms): 145 to 306 s each on one H100.", "DD-r²SCAN relaxation and search for lower states of the perfect supercell, in the DFT code (190 atoms): 36 s on one H200.", "DD-r²SCAN relaxation and search for lower states, in the DFT code, 3 runs (190 atoms): 40 to 75 s each on one H100.", "r²SCAN relaxation and search for lower states of the perfect supercell, in the DFT code (190 atoms): 118 s on 8 vCPUs (AMD EPYC).", "r²SCAN relaxation and search for lower states, in the DFT code, 3 runs (190 atoms): 364 to 609 s each on 8 vCPUs (Intel Xeon)."]}